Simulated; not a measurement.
{"series": "Adsorption of trimethylsilyl compounds, Me3SiX, on AlN(0001), with NH₂ on three in four of the top Al atoms and NH₃ on the rest", "what_changes": "the group X", "about": "These values are gathered from the members' own records, and the series may have further members that aren't given here. A pair of members is compared in the methods that have both. The methods disagree on it if two put it in opposite orders, each by more than any stated margin, and it's otherwise too close to tell if one is within that margin. Signs are counted likewise. A percentage is null where the mean size is within the margin. Agreement between methods doesn't show that they're right.", "quantities": [{"quantity": "adsorption energy, in eV", "methods_and_checks": ["Plane-wave PAW DFT, with one adsorbate in a periodic slab's cell. A learned potential proposed the poses, r²SCAN+rVV10 relaxed the best, and the other functionals took its lowest structure, which they relaxed again on metals and left as it was elsewhere, so another form may be lower in them. Each value is for the lowest structure found in which the adsorbate stays whole, counted from the clean slab and the free adsorbate, and is negative for binding. A member that reacted in every start, or in effect in its lowest structure, is missing. Reactions weren't searched for and no barrier was calculated, so a member with no remark on a lower product may be only metastable too. Members can also differ in their cell, as each one's coverage shows, and unlike surfaces in their slab's thickness and in how fully they're ended."], "members": [{"member": "SiHMe3", "note": "1.0 per nm²; no bond to the surface; its class is unchecked against measurements", "r²SCAN+rVV10": -0.35, "rev-vdW-DF2": -0.31, "RPBE-D3": -0.4, "HSE06-D3": -0.39, "ωB97M-V": -0.41}, {"member": "SiMe4", "note": "1.0 per nm²; no bond to the surface; its class is unchecked against measurements", "r²SCAN+rVV10": -0.35, "rev-vdW-DF2": -0.31, "RPBE-D3": -0.42, "HSE06-D3": -0.4, "ωB97M-V": -0.41}, {"member": "SiMe3Cl", "note": "1.0 per nm²; no bond to the surface; its class is unchecked against measurements", "r²SCAN+rVV10": -0.42, "rev-vdW-DF2": -0.37, "RPBE-D3": -0.42, "HSE06-D3": -0.47, "ωB97M-V": -0.46}, {"member": "SiMe3(NMe2)", "note": "1.0 per nm²; no bond to the surface; its class is unchecked against measurements", "r²SCAN+rVV10": -0.62, "rev-vdW-DF2": -0.55, "RPBE-D3": -0.63, "HSE06-D3": -0.64, "ωB97M-V": -0.68}, {"member": "SiMe3(NHSiMe3)", "note": "1.0 per nm²; no bond to the surface; its class is unchecked against measurements", "r²SCAN+rVV10": -0.6, "rev-vdW-DF2": -0.54, "RPBE-D3": -0.65, "HSE06-D3": -0.7, "ωB97M-V": -0.67}], "agreement": {"margin": 0.05, "all methods": {"on_each_member's_sign": {"agree": 5, "disagree": 0}, "on_each_pair's_order": {"agree": 6, "disagree": 0, "too_close_to_tell": 4}}, "rev-vdW-DF2 against r²SCAN+rVV10": {"on_each_member's_sign": {"agree": 5, "disagree": 0}, "on_each_pair's_order": {"agree": 8, "disagree": 0, "too_close_to_tell": 2}, "mean_difference": 0.052, "mean_absolute_difference_as_percent_of_the_mean_size": 11.1, "mean_absolute_difference_in_changes_between_members_as_percent_of_their_mean_size": 10.1}, "RPBE-D3 against r²SCAN+rVV10": {"on_each_member's_sign": {"agree": 5, "disagree": 0}, "on_each_pair's_order": {"agree": 6, "disagree": 0, "too_close_to_tell": 4}, "mean_difference": -0.036, "mean_absolute_difference_as_percent_of_the_mean_size": 7.7, "mean_absolute_difference_in_changes_between_members_as_percent_of_their_mean_size": 22.8}, "HSE06-D3 against r²SCAN+rVV10": {"on_each_member's_sign": {"agree": 5, "disagree": 0}, "on_each_pair's_order": {"agree": 8, "disagree": 0, "too_close_to_tell": 2}, "mean_difference": -0.052, "mean_absolute_difference_as_percent_of_the_mean_size": 11.1, "mean_absolute_difference_in_changes_between_members_as_percent_of_their_mean_size": 21.5}, "ωB97M-V against r²SCAN+rVV10": {"on_each_member's_sign": {"agree": 5, "disagree": 0}, "on_each_pair's_order": {"agree": 6, "disagree": 0, "too_close_to_tell": 4}, "mean_difference": -0.058, "mean_absolute_difference_as_percent_of_the_mean_size": 12.4, "mean_absolute_difference_in_changes_between_members_as_percent_of_their_mean_size": 7.6}}}]}